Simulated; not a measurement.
{"series": "Local modes of C_Si–Ge_Si(+1) across hosts", "what_changes": "the host", "about": "These values are gathered from the members' own records, and the series may have further members that aren't given here. A pair of members is compared in the methods that have both. The methods disagree on it if two put it in opposite orders, each by more than any stated margin, and it's otherwise too close to tell if one is within that margin. Signs are counted likewise. A percentage is null where the mean size is within the margin. Agreement between methods doesn't show that they're right.", "quantities": [{"quantity": "the harmonic wavenumber of the highest local vibrational mode of the defect's light atoms and their neighbours, in cm⁻¹", "methods_and_checks": ["Plane-wave PAW DFT in VASP, by finite displacements, in cells of 64 to 224 sites. Each method relaxes the defect itself, on one fixed lattice. A mode counts as local only outside the host's phonon bands, so a defect with none may still vibrate faster than one whose mode lies in a gap between them. Another method's value is for the mode that is highest in r²SCAN, though it may not be that method's own highest. It's r²SCAN's value times their ratio, which may be from a smaller cell or fewer k-points. A small v is a vacancy. For modes of heavier atoms, r²SCAN passed a check against 45 measured lines in semiconductors, with none in an oxide. It found no mode for one. Its harmonic values of the rest were 2.0% off on average and 9% at worst, and its changes between defects in one host were 8% off, with the right sign in 269 of the 270 that were over 3%. HSE06 was about 2% off, and PBEsol and RPBE 3 to 4% too low."], "members": [{"member": "α-quartz SiO₂", "note": "In r²SCAN it lies 24% above the host's phonon bands. The light atom with the largest share is C (67%), which is nearest to O at 1.28 Å and O at 1.28 Å.", "r²SCAN": 1522.0, "HSE06": 1567.0, "PBEsol": 1505.0, "RPBE": 1466.0}, {"member": "β-Si₃N₄", "note": "In r²SCAN it lies 14% above the host's phonon bands. The light atom with the largest share is C (63%), which is nearest to N at 1.38 Å and N at 1.39 Å.", "r²SCAN": 1276.0, "HSE06": 1308.0, "PBEsol": 1272.0, "RPBE": 1270.0}], "agreement": {"margin": 10.0, "all methods": {"on_each_member's_sign": {"agree": 2, "disagree": 0}, "on_each_pair's_order": {"agree": 1, "disagree": 0}}, "HSE06 against r²SCAN": {"on_each_member's_sign": {"agree": 2, "disagree": 0}, "on_each_pair's_order": {"agree": 1, "disagree": 0}, "mean_difference": 38.5, "mean_absolute_difference_as_percent_of_the_mean_size": 2.8, "mean_absolute_difference_in_changes_between_members_as_percent_of_their_mean_size": 5.3}, "PBEsol against r²SCAN": {"on_each_member's_sign": {"agree": 2, "disagree": 0}, "on_each_pair's_order": {"agree": 1, "disagree": 0}, "mean_difference": -10.5, "mean_absolute_difference_as_percent_of_the_mean_size": 0.8, "mean_absolute_difference_in_changes_between_members_as_percent_of_their_mean_size": 5.3}, "RPBE against r²SCAN": {"on_each_member's_sign": {"agree": 2, "disagree": 0}, "on_each_pair's_order": {"agree": 1, "disagree": 0}, "mean_difference": -31.0, "mean_absolute_difference_as_percent_of_the_mean_size": 2.2, "mean_absolute_difference_in_changes_between_members_as_percent_of_their_mean_size": 20.3}}}]}